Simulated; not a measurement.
{"material": "Fm-3m LaAs(100) on F-43m ErNiSb(100)", "family": "junctions of semiconductors and insulators", "design": {"substrate": "ErNiSb", "film": "LaAs", "fit": 1}, "method": "Our DFT code. r²SCAN+rVV10 with PAW at 480 eV and a dipole correction, on two stoichiometric slabs that meet at one interface, in vacuum. A metal's slab is about 12 Å thick, and another's about 18 to 22 Å, or less in the densest crystals. The learned potential PET-MAD, with D3, thins the strained film, relaxes each slab's far face, and searches the placings of a few stored endings. It moves a magnetic metal, and some other magnets, only as a whole, and those thin as a usual metal does. For up to three pairs of endings, DFT then relaxes up to 6 Å on each side of the interface, with the rest of the film rigid, and the same atoms of each slab alone. The values are those of the pair with the highest work of separation less the cost of its two cuts, which is the potential's less what the bare slabs gain in DFT. Band edges are the unstrained bulk crystals' in HSE06, plus spin–orbit shifts from r²SCAN in VASP where an element is as heavy as Cu (in a magnet, only with Se, Br, Te or I). They are lined up by the atoms' potentials in each slab's middle, and followed to the interface along any field there. Where a metal's carriers enter r²SCAN's own bands, they are read just behind the relaxed atoms. The crystals were relaxed once beforehand in VASP's r²SCAN+rVV10, and PET-MAD ranked their faces.", "check_against_measurements": {"summary": "The valence offsets were compared with published measurements on 103 pairs, whatever face was measured, and the conduction offsets on 40, many of them derived from measured gaps. They were 0.91 and 0.93 eV off (root mean square). Half of the valence offsets were within 0.38 eV, but 19 missed by over 1 eV, and the worst by 3.9 eV. Sorted afterwards, those with a face that is said to be made neutral by a partly filled plane, or with a warning of a field, did no better than predicting no change, and those with a gap of over 6 eV were about 1.2 eV off. The work and the dipole are unchecked. About a fifth of the library was added after this comparison: most of its magnets, ordered alloys and semimetals, every crystal of over 24 atoms, and those with Pr, Nd or a noble gas.", "properties": {"valence offset": {"bar": "missed, with a mean error in a change of 0.92 eV, against a bar of 0.35 and 1.76 for predicting no change", "least_change_taken_as_resolved": "0.95 eV"}, "conduction offset": {"bar": "missed, with a mean error in a change of 0.70 eV, against a bar of 0.35 and 1.42 for predicting no change", "least_change_taken_as_resolved": "0.95 eV"}}}, "known_limit": "Where our DFT code holds a lanthanide's 4f shell in the core, it uses pslibrary's PAW files with an added f projector. That projector was set by agreement with VASP, so a repeat in VASP isn't wholly independent. Our DFT code often warns that a k-mesh, which is shifted off Γ, lacks the crystal's symmetry. For 107 bulk crystals with that warning, the HSE06 gaps were within 0.1 eV of VASP's. Its effect on the slabs is untested.", "no_result": "LaAs has no gap in HSE06 with spin–orbit coupling.", "run_times": ["structure search with the learned potential PET-MAD and D3 (80 atoms): 113 s on 16 vCPUs (AMD EPYC).", "r²SCAN+rVV10 potentials and edges of a bulk crystal in our DFT code, 2 runs (2 to 3 atoms): 5 s each on 16 vCPUs (AMD EPYC).", "HSE06 band edges of a bulk crystal in our DFT code (3 atoms): 26 s on 16 vCPUs (AMD EPYC).", "HSE06 band edges of a bulk crystal in our DFT code (2 atoms): 5 s on 16 vCPUs (AMD EPYC)."]}